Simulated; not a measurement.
{"formula": "Pd6AuSn", "space_group": "C2/m", "property": "Bader charges", "method": {"name": "r²SCAN, with Bader's analysis of the density", "program": "our DFT code", "known_error": "In our tests on over 100 crystals, our DFT code's and VASP's mean charges of an element differed by 0.01 e in the median, and by about 0.3 e at most, in perchlorates, where our DFT code's match a calculation with all the electrons."}, "notes": ["Sites are numbered by element in the order of the structure's list, and are given only where an element's atoms differ by 0.05 e or more.", "A Bader charge is not an oxidation state: in a salt it's usually smaller, and in an alloy it also counts how the atoms share the space.", "Our own script averages the atoms' charges, and gives any maximum of the density on a bond between two like atoms of a non-metal or metalloid to those atoms.", "Electrons between the atoms, as in an electride, count as an atom's unless the density has a maximum there.", "The values leave out spin–orbit coupling."], "caution": "The crystal's structure or ground state is in some doubt; see the notes after the results.", "structure": {"cell": {"a": 8.742, "b": 4.05, "c": 8.013, "beta": 117.35}, "sites": [["Pd", "4i", 0.2472, 0, 0.8724], ["Pd", "4i", 0.2515, 0, 0.3756], ["Pd", "4i", 0.5007, 0, 0.2495], ["Au", "2a", 0, 0, 0], ["Sn", "2c", 0, 0, 0.5]], "relaxed_in": "r²SCAN", "starting_structure": "a guess, made by putting other elements into another crystal's structure, and relaxing or resizing it with learned potentials"}, "values": {"mean_charges_e": {"Pd": -0.12, "Au": -0.18, "Sn": 0.91}, "charges_of_unlike_sites_e": {"Pd1": -0.06, "Pd2": -0.19, "Pd3": -0.11}, "mean_basin_volumes_Å3": {"Pd": 15.5, "Au": 17.5, "Sn": 15.2}}, "ground_state": {"method": "r²SCAN", "program": "our DFT code", "energy_above_hull_meV_per_atom": 0, "magnetic_order": "none"}, "notes_on_the_results": {"notes": ["The remaining notes are on the crystal's structure and ground state.", "Learned potentials relaxed some other structures of this formula and put them higher, and DFT didn't calculate them, so one may still be lower."]}, "run_times": {"this_property": ["Our DFT code, r²SCAN single point with Bader charges (8 atoms, 720 k-points): 16 s on 16 vCPUs (AMD EPYC)."]}}